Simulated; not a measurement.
{"series": "Diffusion of Bi along the Σ3 (112)[1-10] symmetric tilt boundary of metals", "what_changes": "the host", "about": "These values are gathered from the members' own records, and the series may have further members that aren't given here. A pair of members is compared in the methods that have both. The methods disagree on it if two put it in opposite orders, each by more than any stated margin, and it's otherwise too close to tell if one is within that margin. Signs are counted likewise. A percentage is null where the mean size is within the margin. Agreement between methods doesn't show that they're right.", "quantities": [{"quantity": "activation energy in the easiest direction, in eV", "methods_and_checks": ["r²SCAN forms and saddles in the DFT code, from a learned potential's search, with the other methods as single points on those structures, scaled to their own lattices. They're at 0 K, with one defect in a small periodic cell. Each activation energy counts from the lowest state in its own cell, so a boundary that binds the mover can have a higher one than the crystal and still carry more. H, B, C, N and O were made to travel only as interstitials. This sort missed its lab check, of activation energies in metals. Differences between guests in one metal were off by 0.41 eV, or 148% of their measured size. Differences between metals' self-diffusion were off by 0.50 eV, or 54% of their measured size. Most guests' measurements are of the triple product, which includes segregation, and were compared with the route's top over the guest in the perfect crystal. The median of three of our higher-energy boundaries stood for a polycrystal. Each was taken in its easiest direction, though a real polycrystal needs the harder ones too."], "members": [{"member": "Cu (fcc)", "r²SCAN": 0.95, "PBEsol": 1.07, "RPBE": 0.82}, {"member": "Mo (bcc)", "r²SCAN": 3.64, "PBEsol": 3.52, "RPBE": 3.27}], "agreement": {"margin": 0.05, "all methods": {"on_each_member's_sign": {"agree": 2, "disagree": 0}, "on_each_pair's_order": {"agree": 1, "disagree": 0}}, "PBEsol against r²SCAN": {"on_each_member's_sign": {"agree": 2, "disagree": 0}, "on_each_pair's_order": {"agree": 1, "disagree": 0}, "mean_difference": 0.0, "mean_absolute_difference_as_percent_of_the_mean_size": 5.2, "mean_absolute_difference_in_changes_between_members_as_percent_of_their_mean_size": 8.9}, "RPBE against r²SCAN": {"on_each_member's_sign": {"agree": 2, "disagree": 0}, "on_each_pair's_order": {"agree": 1, "disagree": 0}, "mean_difference": -0.25, "mean_absolute_difference_as_percent_of_the_mean_size": 10.9, "mean_absolute_difference_in_changes_between_members_as_percent_of_their_mean_size": 8.9}}}, {"quantity": "segregation energy of the lowest state, in eV (negative where it's bound)", "methods_and_checks": ["r²SCAN forms and saddles in the DFT code, from a learned potential's search, with the other methods as single points on those structures, scaled to their own lattices. They're at 0 K, with one defect in a small periodic cell. Each activation energy counts from the lowest state in its own cell, so a boundary that binds the mover can have a higher one than the crystal and still carry more. H, B, C, N and O were made to travel only as interstitials. This sort missed its lab check, of activation energies in metals. Differences between guests in one metal were off by 0.41 eV, or 148% of their measured size. Differences between metals' self-diffusion were off by 0.50 eV, or 54% of their measured size. Most guests' measurements are of the triple product, which includes segregation, and were compared with the route's top over the guest in the perfect crystal. The median of three of our higher-energy boundaries stood for a polycrystal. Each was taken in its easiest direction, though a real polycrystal needs the harder ones too."], "members": [{"member": "Cu (fcc)", "r²SCAN": -0.66, "PBEsol": -0.66, "RPBE": -0.58}, {"member": "Mo (bcc)", "r²SCAN": -0.47, "PBEsol": -0.44, "RPBE": -0.45}], "agreement": {"margin": 0.05, "all methods": {"on_each_member's_sign": {"agree": 2, "disagree": 0}, "on_each_pair's_order": {"agree": 1, "disagree": 0}}, "PBEsol against r²SCAN": {"on_each_member's_sign": {"agree": 2, "disagree": 0}, "on_each_pair's_order": {"agree": 1, "disagree": 0}, "mean_difference": 0.015, "mean_absolute_difference_as_percent_of_the_mean_size": 2.7, "mean_absolute_difference_in_changes_between_members_as_percent_of_their_mean_size": 15.8}, "RPBE against r²SCAN": {"on_each_member's_sign": {"agree": 2, "disagree": 0}, "on_each_pair's_order": {"agree": 1, "disagree": 0}, "mean_difference": 0.05, "mean_absolute_difference_as_percent_of_the_mean_size": 8.8, "mean_absolute_difference_in_changes_between_members_as_percent_of_their_mean_size": 31.6}}}, {"quantity": "activation energy in the easiest direction less the perfect crystal's, in eV", "methods_and_checks": ["r²SCAN forms and saddles in the DFT code, from a learned potential's search, with the other methods as single points on those structures, scaled to their own lattices. They're at 0 K, with one defect in a small periodic cell. Each activation energy counts from the lowest state in its own cell, so a boundary that binds the mover can have a higher one than the crystal and still carry more. H, B, C, N and O were made to travel only as interstitials. This sort missed its lab check, of activation energies in metals. Differences between guests in one metal were off by 0.41 eV, or 148% of their measured size. Differences between metals' self-diffusion were off by 0.50 eV, or 54% of their measured size. Most guests' measurements are of the triple product, which includes segregation, and were compared with the route's top over the guest in the perfect crystal. The median of three of our higher-energy boundaries stood for a polycrystal. Each was taken in its easiest direction, though a real polycrystal needs the harder ones too."], "members": [{"member": "Cu (fcc)", "r²SCAN": -0.51, "PBEsol": -0.49, "RPBE": -0.44}, {"member": "Mo (bcc)", "r²SCAN": -0.32, "PBEsol": -0.29, "RPBE": -0.26}], "agreement": {"margin": 0.05, "all methods": {"on_each_member's_sign": {"agree": 2, "disagree": 0}, "on_each_pair's_order": {"agree": 1, "disagree": 0}}, "PBEsol against r²SCAN": {"on_each_member's_sign": {"agree": 2, "disagree": 0}, "on_each_pair's_order": {"agree": 1, "disagree": 0}, "mean_difference": 0.025, "mean_absolute_difference_as_percent_of_the_mean_size": 6.0, "mean_absolute_difference_in_changes_between_members_as_percent_of_their_mean_size": 5.3}, "RPBE against r²SCAN": {"on_each_member's_sign": {"agree": 2, "disagree": 0}, "on_each_pair's_order": {"agree": 1, "disagree": 0}, "mean_difference": 0.065, "mean_absolute_difference_as_percent_of_the_mean_size": 15.7, "mean_absolute_difference_in_changes_between_members_as_percent_of_their_mean_size": 5.3}}}, {"quantity": "activation energy of that mover's dilute flux in the easiest direction less the perfect crystal's, in eV (with the segregation energy counted)", "methods_and_checks": ["r²SCAN forms and saddles in the DFT code, from a learned potential's search, with the other methods as single points on those structures, scaled to their own lattices. They're at 0 K, with one defect in a small periodic cell. Each activation energy counts from the lowest state in its own cell, so a boundary that binds the mover can have a higher one than the crystal and still carry more. H, B, C, N and O were made to travel only as interstitials. This sort missed its lab check, of activation energies in metals. Differences between guests in one metal were off by 0.41 eV, or 148% of their measured size. Differences between metals' self-diffusion were off by 0.50 eV, or 54% of their measured size. Most guests' measurements are of the triple product, which includes segregation, and were compared with the route's top over the guest in the perfect crystal. The median of three of our higher-energy boundaries stood for a polycrystal. Each was taken in its easiest direction, though a real polycrystal needs the harder ones too."], "members": [{"member": "Cu (fcc)", "r²SCAN": -1.18, "PBEsol": -1.16, "RPBE": -1.02}, {"member": "Mo (bcc)", "r²SCAN": -0.79, "PBEsol": -0.73, "RPBE": -0.71}], "agreement": {"margin": 0.05, "all methods": {"on_each_member's_sign": {"agree": 2, "disagree": 0}, "on_each_pair's_order": {"agree": 1, "disagree": 0}}, "PBEsol against r²SCAN": {"on_each_member's_sign": {"agree": 2, "disagree": 0}, "on_each_pair's_order": {"agree": 1, "disagree": 0}, "mean_difference": 0.04, "mean_absolute_difference_as_percent_of_the_mean_size": 4.1, "mean_absolute_difference_in_changes_between_members_as_percent_of_their_mean_size": 10.3}, "RPBE against r²SCAN": {"on_each_member's_sign": {"agree": 2, "disagree": 0}, "on_each_pair's_order": {"agree": 1, "disagree": 0}, "mean_difference": 0.12, "mean_absolute_difference_as_percent_of_the_mean_size": 12.2, "mean_absolute_difference_in_changes_between_members_as_percent_of_their_mean_size": 20.5}}}]}